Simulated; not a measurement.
{"series": "The size of Hf on a site of Ge in crystals with a gap, at the charge 0", "what_changes": "the host", "about": "These values are gathered from the members' own records, and the series may have further members that aren't given here. A pair of members is compared in the methods that have both. The methods disagree on it if two put it in opposite orders, each by more than any stated margin, and it's otherwise too close to tell if one is within that margin. Signs are counted likewise. A percentage is null where the mean size is within the margin. Agreement between methods doesn't show that they're right.", "quantities": [{"quantity": "the relaxation volume, in Å³", "methods_and_checks": ["Plane-wave PAW DFT, from supercells' stresses, with each method on its own lattice. Against measurements, and as a share of their mean size, HSE06 missed the volumes of 12 dopants in Si, Ge, GaAs and diamond by 20% on average, the pressure shifts of 16 levels in Si, Ge, GaAs and InP by 19%, and the traceless dipoles of 6 defects in Si and diamond by 26%, with every clear sign right. Most of those levels' shifts are largely the band's own. No other host was checked, and so no oxide or nitride."], "members": [{"member": "germanium", "note": "This volume may depend on the supercell."}, {"member": "quartz-type GeO2", "HSE06": 20.1, "DD-r²SCAN": 18.6, "r²SCAN": 16.8, "HSEsol": 18.6}, {"member": "rutile GeO2", "HSE06": 10.2, "DD-r²SCAN": 10.3, "r²SCAN": 10.1}]}]}